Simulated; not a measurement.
{"formula": "FrGdS2", "space_group": "R-3m", "property": "Bader charges", "method": {"name": "r²SCAN+rVV10, with Bader's analysis of the density", "program": "our DFT code", "known_error": "In our tests on over 100 crystals, our DFT code's and VASP's mean charges of an element differed by 0.01 e in the median, and by about 0.3 e at most, in perchlorates, where our DFT code's match a calculation with all the electrons."}, "notes": ["A Bader charge is not an oxidation state: in a salt it's usually smaller, and in an alloy it also counts how the atoms share the space.", "Our own script averages the atoms' charges, and gives any maximum of the density on a bond between two like atoms of a non-metal or metalloid to those atoms.", "The values leave out spin–orbit coupling.", "The remaining notes are on the crystal's structure and ground state.", "Nearly all the compounds of Fr from which the hull is built are copies of like elements' compounds, so a missing competing phase is likelier than usual.", "The gap in r²SCAN+rVV10 is typically 20 to 30% too narrow, by our tests.", "r²SCAN+rVV10 can choose the wrong magnetic order, or give one to a crystal that really has none."], "values": {"mean_charges_e": {"Fr": 0.79, "Gd": 1.95, "S": -1.37}, "mean_basin_volumes_Å3": {"Fr": 38.5, "Gd": 17.0, "S": 32.3}}, "structure": {"cell": {"a": 4.12, "c": 24.533}, "sites": [["Fr", "3a", 0, 0, 0], ["Gd", "3b", 0, 0, 0.5], ["S", "6c", 0, 0, 0.2267]], "relaxed_in": "r²SCAN+rVV10", "starting_structure": "a guess, made by putting other elements into another crystal's structure, with its cell estimated from like compounds, by learned potentials and a fit to DFT's volumes"}, "ground_state": {"method": "r²SCAN+rVV10", "program": "our DFT code", "energy_above_hull_meV_per_atom": 0, "magnetic_order": "antiferromagnetic"}, "run_times": {"this_property": ["Our DFT code, r²SCAN+rVV10 single point with Bader charges (8 atoms, 196 k-points, spin-polarised): 20 s on 16 vCPUs (Intel Xeon)."]}}